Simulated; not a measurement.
{"film": "amorphous InGaZnO₄", "defect": "one added F", "series": "Added F atoms in amorphous InGaZnO₄, from site to site", "method": "Plane-wave PAW DFT in our DFT code, at the one k-point (¼, ¼, ¼) and at the film's own fixed lattice. r²SCAN found the structures, with the middle of a smooth cutoff at 330 eV in the searches and then at 540 eV. HSE06, DD-PBE0 and HISS are single points at those structures, at 510 eV. DD-PBE0 has 1/ε∞ = 0.276 of exact exchange, by the film's calculated ε∞, and HISS is a double range-separated hybrid. An even number of electrons was relaxed without spin, and then tested for a lower magnetic state in r²SCAN, but not in the hybrids. \"HSE06, relaxed\" is no single point, but has each structure converged again in HSE06. At each charge DFT relaxed starting structures about the site. Where a first round of those gave a form of the wanted sort, with an even number of electrons, a learned potential proposed more. The lowest form of that sort was taken, which needn't be the lowest in the cell. Where hops were searched, it then settled, step by step, into any lower minimum that it reaches with its charge kept, either over less than 0.2 eV or, if that minimum is no hop away, by a way no higher than its lowest hop. The film wasn't annealed about it. Only the ion F⁻ was searched, between the film's atoms or in the place of an O that it pushes out. The first starts lay within about 3.5 Å of the chosen O, and were followed wherever they relaxed to. A hop moves the defect by over 1.5 Å, or changes which anions are bonded to each other. It keeps its charge all the way, and in r²SCAN has a barrier back of at least 0.15 eV. Ways on which the charge leaves for a band weren't aimed at, and don't count. A move of under 2.5 Å counts only if the ion both loses a metal and gains one. Changing places with an O was hardly searched. A hop may only cross the void that it's in, and leaving that can take several times as much, so the lowest doesn't show how mobile it is. A hop's barrier is r²SCAN's highest saddle over the start, with no zero-point energy or correction for images. Where it has several, those within 0.1 eV of that one were tested too, and some lower ones, as where its prefactor is large. Its rate adds the waiting time over any of them that lengthens the wait by a quarter or more in some method. An untested one may still be the slowest. A rate is along that one way, and counts no time in any minimum but the start. A hop's end may fall further. A single hop may be undone, so these aren't the activation energies of diffusion. Climbing-image nudged elastic bands (NEBs) ran towards the likeliest neighbouring minima. A saddle was sought at each hump, and any that converged was relaxed down both sides, until saddles, or NEBs with no hump, joined the two ends, or a few rounds had run. The lowest hops found are given, with each sort of end in turn. Rates are from harmonic transition-state theory with quantum modes and no thermal expansion, times Skodje and Truhlar's tunnelling factor for a parabolic barrier. A prefactor is one saddle's rate divided by exp(−barrier/kT), so it includes the zero-point energy, which the barrier leaves out. Every method's rate has r²SCAN's prefactor, in which any other mode within 15 cm⁻¹ of zero counts as 15. The modes are the whole cell's, at the lower cutoff. Structures and charges are r²SCAN's. A way that was still unjoined after a few rounds of NEBs was dropped, unless those put it under every joined hop, in which case more were run. In, Ga and Zn count as bonded to O, F or N within 2.65, 2.35 and 2.5 Å, and to Cl within 0.35 more. Two anions are bonded within 2.1 Å, or 2.3 with Cl. A metal's count of O leaves out an added O₂. Its bond to O is broken or made if it passes that length by 0.15 Å on both sides.", "film's_making": "The film is modelled by 8 cubic, periodic and stoichiometric cells of 168 atoms, with no surface and no hydrogen of their own. A learned potential cooled each from a melt, at 10 K/ps from 1,900 to 700 K, at no pressure. r²SCAN relaxed the cells to zero pressure, though a cube keeps a shear stress of about 1 GPa, and aged them: it put a vacancy (neutral, and +2) or a proton at each O, or a hydride beside each metal atom, relaxed, undid that and relaxed again, and kept any form that was over 0.04 eV lower with no O–O or metal–metal bond. A wider search can still find lower ones. A sputtered or ALD film isn't made so, and its structure may differ.", "known_errors": "At 14 sites of seven such defects in two compositions, r²SCAN's search was repeated with about twice the starts and paths. Two, of F and Cl in an O's place, found lower starts and hadn't ended. Of the others' 14 lowest barriers, eight stayed within 0.05 eV, and six fell, by 3 to 23%, so a lower hop is often missed. Converged again in cells four times as large, in r²SCAN at the lower cutoff, 13 barriers moved by 0.06 eV (root mean square; 4% of their mean), and one of them by about 20%. Another, which moves 26 atoms, didn't converge there. At the same structures, 94 r²SCAN barriers, none of them O₂'s, differed in VASP by 0.05 eV (root mean square; 4% of their mean), and the oxide ion's by 9%. Against the RPA at the same structures, 131 barriers of F, Cl, N₂ and the oxide ion differed by 8% in r²SCAN, 4% in HSE06, 5% in DD-PBE0 and 14% in HISS (root mean squares, over their mean of 1.3 eV). These defects' prefactors weren't tested, and nor was the harmonic approximation.", "lab_check": "We know of no measured barrier or rate that is surely this defect's, so these values are unchecked.", "cell": {"atoms": "In24 Ga24 Zn24 O96", "side_Å": 12.93, "film's_density_g/cm³": 5.84}, "site": "cell 1, site 94, an O that was chosen at random, apart from its cell's others", "charges": [{"charge": "−1", "start": {"it_is": "a fluoride ion", "its_anions": [{"atom": "F", "its_metals_(and_how_many_O_each_has)": "Zn at 1.98 Å (4 O), In at 2.23 Å (4 O), Zn at 2.36 Å (4 O), Zn at 2.39 Å (4 O)", "Bader_charge_e": -0.8}]}, "search": "21 relaxations at neighbouring places, 28 NEBs and 34 saddles, some of which may be the same", "hops": [{"hop": "F moves to another place", "found_by": "the search from cell 1, site 98, which reached this same start", "its_move_Å": 3.05, "its_metals": {"kept": "none", "lost": "InZn3", "gained": "Ga2"}, "saddles_on_the_way": 4, "film's_change": {"furthest_move": "F by 3.05 Å", "move_over_0.5_Å": "1 F, 6 O, 2 Ga, 1 Zn and 1 In", "bonds_broken": "1 In–O, 3 Ga–O and 2 Zn–O", "bonds_made": "3 In–O, 2 Ga–O and 2 Zn–O"}, "saddle": {"its_unstable_mode_moves_most": "F", "its_anions": [{"atom": "F", "its_metals_(and_how_many_O_each_has)": "Ga at 2.01 Å (4 O), Zn at 2.10 Å (3 O)", "Bader_charge_e": -0.81}], "atoms_within_3.5_Å_of_the_moving_F_xyz": "F 0.00 0.00 0.00; Ga -1.69 0.42 0.99; Zn 1.80 0.62 0.87; O -2.03 0.97 -0.81; O 1.49 -1.18 1.61; Ga -1.42 -0.25 -2.16; O 2.41 1.03 -0.91; O -2.13 -1.30 1.32; Ga 1.47 -2.43 0.30; O -0.94 1.17 2.53; Zn -1.76 -2.62 0.03; O 0.05 -0.99 -3.06; O 0.05 -3.37 -0.45; O -2.01 -2.09 -1.85; O -0.06 1.78 -2.95; Zn -1.39 2.81 -1.44; O 2.67 -1.98 -0.99", "imaginary_wavenumber_cm⁻¹": 61}, "end": {"it_is": "a fluoride ion", "its_anions": [{"atom": "F", "its_metals_(and_how_many_O_each_has)": "Ga at 1.99 Å (4 O), Ga at 2.04 Å (4 O)", "Bader_charge_e": -0.81}]}, "end_over_the_start_eV": {"r²SCAN": 0.83, "HSE06": 1.04, "DD-PBE0": 1.08, "HISS": 1.31, "HSE06, relaxed": 1.03}, "barrier_eV": {"r²SCAN": 1.3, "HSE06": 1.56, "DD-PBE0": 1.62, "HISS": 1.91, "HSE06, relaxed": 1.56}, "barrier's_range_across_methods": {"eV": 0.61, "percent_of_their_mean": 39}, "zero-point_change_eV": -0.09, "rates": {"100 °C": {"prefactor_THz": 81.0, "log10_of_the_rate_per_second": {"r²SCAN": -3.6, "HSE06": -7.2, "DD-PBE0": -8.0, "HISS": -11.9, "HSE06, relaxed": -7.2}, "range_in_decades": 8.3}, "250 °C": {"prefactor_THz": 53.0, "log10_of_the_rate_per_second": {"r²SCAN": 1.2, "HSE06": -1.3, "DD-PBE0": -1.9, "HISS": -4.7, "HSE06, relaxed": -1.3}, "range_in_decades": 5.9}, "400 °C": {"prefactor_THz": 44.0, "log10_of_the_rate_per_second": {"r²SCAN": 3.9, "HSE06": 2.0, "DD-PBE0": 1.5, "HISS": -0.7, "HSE06, relaxed": 1.9}, "range_in_decades": 4.6}}}, {"hop": "F moves to another place", "its_move_Å": 3.39, "its_metals": {"kept": "Zn", "lost": "InZn2", "gained": "InZn2"}, "saddles_on_the_way": 1, "film's_change": {"furthest_move": "F by 3.39 Å", "move_over_0.5_Å": "1 F, 1 Ga and 7 O", "bonds_broken": "1 Ga–O and 3 Zn–O", "bonds_made": "1 In–O, 2 Ga–O and 2 Zn–O"}, "saddle": {"its_unstable_mode_moves_most": "F", "its_anions": [{"atom": "F", "its_metals_(and_how_many_O_each_has)": "Zn at 1.97 Å (3 O), In at 2.20 Å (5 O), Ga at 2.23 Å (4 O)", "Bader_charge_e": -0.8}], "atoms_within_3.5_Å_of_the_moving_F_xyz": "F 0.00 0.00 0.00; Zn -0.70 0.81 1.66; In 1.93 1.05 -0.10; Ga -1.18 -1.89 -0.12; O -1.53 -1.01 1.54; O 1.43 0.52 -2.03; O -0.05 2.62 -0.19; O 0.23 -2.54 -1.16; O 2.78 -0.54 0.93; In 0.00 2.07 -2.35; In 0.69 -1.28 -2.82; O -2.73 -1.47 -1.04; O -1.05 0.28 -3.21; O -2.20 2.01 1.72", "imaginary_wavenumber_cm⁻¹": 41}, "end": {"it_is": "a fluoride ion", "its_anions": [{"atom": "F", "its_metals_(and_how_many_O_each_has)": "Zn at 2.07 Å (4 O), Zn at 2.10 Å (4 O), In at 2.21 Å (6 O), Zn at 2.46 Å (4 O)", "Bader_charge_e": -0.81}]}, "end_over_the_start_eV": {"r²SCAN": 0.54, "HSE06": 0.64, "DD-PBE0": 0.67, "HISS": 0.83, "HSE06, relaxed": 0.64}, "barrier_eV": {"r²SCAN": 1.4, "HSE06": 1.55, "DD-PBE0": 1.6, "HISS": 1.83, "HSE06, relaxed": 1.54}, "barrier's_range_across_methods": {"eV": 0.43, "percent_of_their_mean": 27}, "zero-point_change_eV": -0.04, "rates": {"100 °C": {"prefactor_THz": 6.0, "log10_of_the_rate_per_second": {"r²SCAN": -6.2, "HSE06": -8.2, "DD-PBE0": -8.9, "HISS": -11.9, "HSE06, relaxed": -8.0}, "range_in_decades": 5.7}, "250 °C": {"prefactor_THz": 4.8, "log10_of_the_rate_per_second": {"r²SCAN": -0.8, "HSE06": -2.3, "DD-PBE0": -2.8, "HISS": -4.9, "HSE06, relaxed": -2.1}, "range_in_decades": 4.1}, "400 °C": {"prefactor_THz": 4.3, "log10_of_the_rate_per_second": {"r²SCAN": 2.1, "HSE06": 1.0, "DD-PBE0": 0.6, "HISS": -1.1, "HSE06, relaxed": 1.1}, "range_in_decades": 3.2}}}, {"hop": "F moves to another place", "its_move_Å": 3.59, "its_metals": {"kept": "none", "lost": "InZn3", "gained": "GaZn"}, "saddles_on_the_way": 2, "film's_change": {"furthest_move": "F by 3.59 Å", "move_over_0.5_Å": "1 F, 4 O, 2 Zn and 1 Ga", "bonds_broken": "1 Ga–O and 3 Zn–O", "bonds_made": "1 In–O, 1 Ga–O and 2 Zn–O"}, "saddle": {"its_unstable_mode_moves_most": "F", "its_anions": [{"atom": "F", "its_metals_(and_how_many_O_each_has)": "Ga at 2.14 Å (4 O), In at 2.18 Å (4 O), Zn at 2.37 Å (4 O)", "Bader_charge_e": -0.81}], "atoms_within_3.5_Å_of_the_moving_F_xyz": "F 0.00 0.00 0.00; Ga -1.83 -0.23 -1.08; In 1.05 1.67 -0.92; Zn 1.53 -0.06 1.80; O -0.78 1.16 -2.01; O -2.37 0.47 0.60; O 2.44 0.56 0.19; O -0.08 -1.28 2.19; O -0.99 -1.62 -2.04; Ga -1.79 -0.49 2.16; Zn -1.77 2.34 0.67; In 2.71 -1.11 -0.96; O 1.77 -2.59 0.20; Ga 0.44 -2.86 1.42", "imaginary_wavenumber_cm⁻¹": 91}, "end": {"it_is": "a fluoride ion", "its_anions": [{"atom": "F", "its_metals_(and_how_many_O_each_has)": "Ga at 1.90 Å (4 O), Zn at 2.21 Å (4 O)", "Bader_charge_e": -0.82}]}, "end_over_the_start_eV": {"r²SCAN": 0.96, "HSE06": 1.11, "DD-PBE0": 1.15, "HISS": 1.33, "HSE06, relaxed": 1.11}, "barrier_eV": {"r²SCAN": 1.52, "HSE06": 1.7, "DD-PBE0": 1.76, "HISS": 2.02, "HSE06, relaxed": 1.7}, "barrier's_range_across_methods": {"eV": 0.5, "percent_of_their_mean": 29}, "zero-point_change_eV": -0.07, "rates": {"100 °C": {"prefactor_THz": 10.0, "log10_of_the_rate_per_second": {"r²SCAN": -7.5, "HSE06": -9.9, "DD-PBE0": -10.8, "HISS": -14.3, "HSE06, relaxed": -9.9}, "range_in_decades": 6.8}, "250 °C": {"prefactor_THz": 7.2, "log10_of_the_rate_per_second": {"r²SCAN": -1.8, "HSE06": -3.5, "DD-PBE0": -4.1, "HISS": -6.6, "HSE06, relaxed": -3.5}, "range_in_decades": 4.9}, "400 °C": {"prefactor_THz": 6.2, "log10_of_the_rate_per_second": {"r²SCAN": 1.4, "HSE06": 0.1, "DD-PBE0": -0.4, "HISS": -2.4, "HSE06, relaxed": 0.1}, "range_in_decades": 3.8}}}], "barriers_of_the_other_hops_that_were_found,_in_r²SCAN_at_the_lower_cutoff_eV": [1.56, 1.82, 1.84, 2.12, 2.25]}], "note_on_the_runs": "A run of rough relaxations has up to four, with the time of all and the steps of the longest.", "run_times": ["rough r²SCAN relaxations of a search, in our DFT code, 5 runs (169 atoms): 280 to 680 s each on 8 vCPUs (AMD EPYC, Intel Xeon).", "rough r²SCAN relaxations of a search, in our DFT code, 13 runs (169 atoms): 156 to 1,962 s each on 4 vCPUs (AMD EPYC, Intel Xeon).", "rough r²SCAN bands, with their saddles and descents, in our DFT code, 12 runs (169 atoms): 224 to 4,245 s each on 8 vCPUs (AMD EPYC, Intel Xeon).", "rough r²SCAN bands, with their saddles and descents, in our DFT code, 48 runs (169 atoms): 210 to 13,123 s each on 4 vCPUs (AMD EPYC, Intel Xeon).", "r²SCAN saddle search and single point, in our DFT code, 4 runs (169 atoms): 327 to 718 s each on 8 vCPUs (Intel Xeon).", "single points in HSE06, DD-PBE0, HISS, with the search for lower states, in our DFT code, 8 runs (169 atoms): 39 to 59 s each on one H100.", "HSE06 saddle search and single point, in our DFT code, 4 runs (169 atoms): 35 to 48 s each on one H100.", "r²SCAN relaxation and single point, in our DFT code, 4 runs (169 atoms): 204 to 542 s each on 8 vCPUs (AMD EPYC, Intel Xeon).", "HSE06 relaxation and single point, in our DFT code, 4 runs (169 atoms): 22 to 32 s each on one H100.", "the whole cell's rough r²SCAN force constants, by finite differences, in our DFT code, 7 runs (169 atoms): 205 to 240 s each on one H100.", "single points in r²SCAN, HSE06, DD-PBE0, HISS, with the search for lower states, in our DFT code, 2 runs (169 atoms): 41 to 44 s each on one H100."]}